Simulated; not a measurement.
{"material": "F-43m SiC(110) on I-42d AgGaTe₂(110)", "family": "junctions of semiconductors and insulators", "design": {"substrate": "AgGaTe2", "film": "SiC", "fit": 1}, "method": "One abrupt interface between two stoichiometric slabs in vacuum, at 0 K, with the film strained to the substrate. Indices are on the axes of each space group's standard setting. Each crystal was relaxed beforehand in r²SCAN+rVV10 in VASP. The learned potential PET-MAD ranked its faces and endings, and with D3 chose the arrangement, and but for magnetic metals and some other magnets set the film's thinning and inner displacements and each slab's far face, which DFT holds as they are. r²SCAN+rVV10 in our DFT code (PAW, 480 eV, dipole correction) relaxed up to 6 Å on each side of the interface, and the same atoms of each slab alone, for up to three pairs of endings. The values are those of the pair with the highest work of separation less the cost of its two cuts, which is the potential's less what the bare slabs gain in DFT. Band edges are those of the unstrained bulk crystals in HSE06, plus any spin–orbit shift from r²SCAN in VASP, lined up by the atoms' potentials in each slab's middle, and followed to the interface along any field there.", "check_against_measurements": {"summary": "The valence offsets were compared with published measurements on 103 pairs, whatever face was measured, and the conduction offsets on 40, many of them derived from measured gaps. They were 0.91 and 0.93 eV off (root mean square). Half of the valence offsets were within 0.38 eV, but 19 missed by over 1 eV, and the worst by 3.9 eV. Sorted afterwards, those with a face that is said to be made neutral by a partly filled plane, or with a warning of a field, did no better than predicting no change, and those with a gap of over 6 eV were about 1.2 eV off. The work and the dipole are unchecked. About a fifth of the library was added after this comparison: most of its magnets, ordered alloys and semimetals, every crystal of over 24 atoms, and those with Pr, Nd or a noble gas.", "properties": {"valence offset": {"bar": "missed, with a mean error in a change of 0.92 eV, against a bar of 0.35 and 1.76 for predicting no change", "least_change_taken_as_resolved": "0.95 eV"}, "conduction offset": {"bar": "missed, with a mean error in a change of 0.70 eV, against a bar of 0.35 and 1.42 for predicting no change", "least_change_taken_as_resolved": "0.95 eV"}}}, "known_limit": "Our DFT code often warns that a k-mesh, which is shifted off Γ, lacks the crystal's symmetry. For 107 bulk crystals with that warning, the HSE06 gaps were within 0.1 eV of VASP's. Its effect on the slabs is untested.", "warnings": ["Nothing tests how far the two crystals would react in time, or whether this interface could be grown. Other faces, endings or oxygen contents can give very different values."], "caution": "Some of these results are doubtful; see the notes after them.", "substrate": {"formula": "AgGaTe2", "space_group": "I-42d", "lattice_lengths_A": [6.32, 6.32, 12.068], "face": "(110)", "cells_in_the_ending": 1, "outer_planes_before_relaxing": "AgGaTe₂, AgGaTe₂ at 2.3 Å", "on_the_relaxed_bare_face": "each element's outermost atom lies at a depth of 0.0 Å for Te, 1.2 Å for Ga and 1.2 Å for Ag", "hse06_gap_eV": 1.06, "r2scan_rvv10_gap_without_spin_orbit_coupling_eV": 0.77, "spin_orbit_coupling_included": true, "bare_ionisation_energy_eV": 5.2, "bare_electron_affinity_eV": 4.14}, "film": {"formula": "SiC", "space_group": "F-43m", "lattice_lengths_A": [4.35, 4.35, 4.35], "face": "(110)", "cells_in_the_ending": 1, "outer_planes_before_relaxing": "SiC, SiC at 1.5 Å", "on_the_relaxed_bare_face": "each element's outermost atom lies at a depth of 0.0 Å for C and 0.2 Å for Si", "note": "The lattice lengths are the unstrained crystal's, and the bare levels the strained film's.", "hse06_gap_eV": 2.22, "r2scan_rvv10_gap_without_spin_orbit_coupling_eV": 1.68, "spin_orbit_coupling_included": false, "bare_ionisation_energy_eV": 6.75, "bare_electron_affinity_eV": 4.52}, "fit": "4 cells of SiC(110) on 1 of AgGaTe₂(110), with [1-11] along [1-11], in 53.9 Å² and 136 atoms; the film is strained by +2.7% and −1.9% in the plane and −0.5% along its normal", "values": {"valence_offset_eV": -1.16, "conduction_offset_eV": 0.01, "work_of_separation_J_per_m2": 1.2, "shortest_distance_across_A": 2.03, "interface_dipole_eV": 0.39, "alignment": "between types I and II, as the two conduction edges are nearly level"}, "standard_errors": {}, "definitions": {"valence_offset_eV": "The film's valence edge less the substrate's.", "conduction_offset_eV": "The film's conduction edge less the substrate's.", "work_of_separation_J_per_m2": "The energy to part the interface into two relaxed slabs, with the film still strained.", "shortest_distance_across_A": "The shortest distance between an atom of the substrate and one of the film.", "interface_dipole_eV": "How far joining raises the film's levels against the substrate's, from where a common vacuum level puts them."}, "search": ["the learned potential PET-MAD, with D3's dispersion, relaxed 32 placings, and has a work of separation of 1.26 J/m² for this one", "AgGaTe₂ ends, before relaxing and in one cell of its face, in AgGaTe₂, AgGaTe₂ at 2.3 Å", "SiC ends, before relaxing and in one cell of its face, in SiC, SiC at 1.5 Å"], "other_endings": [], "bonding": "shortest distance across 2.03 Å (C–Ga, the film's atom first); contacts within 1.17 times their covalent radii and 0.7 Å of both atoms' shortest: C–Ga 1.9 per nm² at 2.03 Å, C–Ag 1.9 per nm² at 2.22 Å, Si–Te 3.7 per nm² at 2.54–2.64 Å, Si–Ag 1.9 per nm² at 2.89 Å", "structure": {"cell_A": [[7.508, 0.0, 0.0], [-2.189, 7.182, 0.0], [0.0, 0.0, 53.76]], "symbols": "Te Ag Ga Te Te Ag Ga Te Te Ag Ga Te Te Ag Ga Te Te Ag Ga Te Te Ag Ga Te Te Ag Ga Te Te Ag Ga Te Te Ag Ga Te Te Ag Ga Te Si C Si C Si C Si C Si C Si C Si C Si C Si C Si C Si C Si C Si C Si C Si C Si C Si C Si C Si C Si C Si C Si C Si C Si C Si C Si C Si C Si C Si C Si C Si C Si C Si C Si C Si C Si C Si C Si C Si C Si C Si C Si C Si C Si C Si C Si C Si C Si C", "substrate_atoms": 40, "positions_from_the_learned_potential_A": [[-1.16, 6.2, 7.12], [3.17, 0.16, 8.35], [6.06, 3.99, 8.27], [3.78, 2.85, 7.73], [0.12, 2.63, 9.84], [-1.96, 6.93, 9.68], [2.58, 3.6, 9.94], [2.8, 6.22, 10.04], [3.82, 2.63, 12.07], [-1.09, 3.59, 12.15], [3.75, 0.0, 12.15], [-0.93, 6.35, 12.23], [2.82, 6.35, 14.3], [2.66, 3.59, 14.38], [7.51, 0.0, 14.38], [0.07, 2.63, 14.46], [-1.02, 6.22, 16.54], [3.75, -0.0, 16.61], [-1.09, 3.59, 16.61], [3.92, 2.76, 16.69], [0.16, 2.76, 18.77], [-0.0, 0.0, 18.85], [2.66, 3.59, 18.85], [2.73, 6.22, 18.93], [3.82, 2.63, 21.0], [-1.09, 3.59, 21.08], [3.75, 0.0, 21.08], [-0.93, 6.35, 21.16], [2.85, 6.28, 23.19], [2.72, 3.49, 23.41], [7.49, 0.01, 23.31], [0.08, 2.63, 23.4], [-0.98, 6.22, 25.44], [3.7, 0.12, 25.32], [6.35, 3.63, 25.5], [3.92, 2.79, 25.8], [0.32, 2.64, 27.48], [-1.88, 6.72, 27.93], [2.59, 3.84, 27.85], [2.87, 6.42, 27.58], [-0.41, 4.71, 46.39], [0.29, 3.12, 46.64], [-0.4, 2.19, 45.19], [0.4, 5.8, 45.15], [-0.28, 4.89, 43.59], [0.26, 3.08, 43.61], [-0.39, 2.2, 42.08], [0.39, 5.78, 42.08], [-0.28, 4.89, 40.56], [0.27, 3.09, 40.56], [-0.39, 2.19, 39.03], [0.38, 5.78, 39.03], [-0.28, 4.89, 37.5], [0.27, 3.09, 37.5], [-0.39, 2.19, 35.97], [0.38, 5.78, 35.97], [-0.28, 4.89, 34.44], [0.27, 3.09, 34.43], [-0.4, 2.19, 32.91], [0.38, 5.78, 32.92], [-0.27, 4.88, 31.36], [0.27, 3.09, 31.35], [-0.48, 2.12, 29.91], [0.39, 5.79, 29.92], [2.01, 2.91, 46.39], [2.71, 1.33, 46.64], [2.03, 0.4, 45.19], [2.82, 4.01, 45.15], [2.15, 3.09, 43.59], [2.69, 1.29, 43.61], [2.03, 0.4, 42.08], [2.81, 3.99, 42.08], [2.15, 3.09, 40.56], [2.69, 1.29, 40.56], [2.03, 0.4, 39.03], [2.81, 3.98, 39.03], [2.15, 3.09, 37.5], [2.69, 1.29, 37.5], [2.03, 0.4, 35.97], [2.81, 3.98, 35.97], [2.15, 3.1, 34.43], [2.7, 1.3, 34.44], [2.03, 0.39, 32.95], [2.81, 3.99, 32.89], [2.13, 3.08, 31.35], [2.72, 1.32, 31.38], [1.91, 0.2, 30.17], [2.84, 4.02, 29.86], [4.67, 6.5, 46.39], [5.37, 4.92, 46.64], [4.69, 3.99, 45.19], [0.17, 0.42, 45.15], [4.8, 6.68, 43.59], [5.35, 4.88, 43.61], [4.69, 3.99, 42.08], [0.15, 0.4, 42.08], [4.81, 6.68, 40.56], [5.35, 4.88, 40.56], [4.69, 3.99, 39.03], [0.15, 0.39, 39.03], [4.81, 6.68, 37.5], [5.35, 4.88, 37.5], [4.69, 3.99, 35.97], [0.15, 0.39, 35.97], [4.8, 6.69, 34.45], [5.35, 4.89, 34.45], [4.69, 3.98, 32.95], [0.15, 0.39, 32.92], [4.79, 6.68, 31.39], [5.36, 4.91, 31.4], [4.6, 3.81, 30.17], [0.17, 0.42, 29.94], [4.44, 1.12, 46.39], [2.95, 6.71, 46.64], [2.26, 5.79, 45.19], [5.25, 2.21, 45.15], [4.57, 1.3, 43.59], [2.92, 6.68, 43.61], [2.27, 5.79, 42.08], [5.24, 2.19, 42.08], [4.57, 1.3, 40.56], [2.93, 6.68, 40.56], [2.26, 5.78, 39.03], [5.23, 2.19, 39.03], [4.57, 1.3, 37.5], [2.93, 6.68, 37.5], [2.26, 5.78, 35.97], [5.23, 2.19, 35.97], [4.58, 1.3, 34.44], [2.93, 6.68, 34.44], [2.26, 5.79, 32.91], [5.23, 2.19, 32.92], [4.59, 1.3, 31.35], [2.93, 6.69, 31.37], [2.19, 5.77, 29.92], [5.25, 2.22, 29.89]], "relaxed_positions_A": [[-1.16, 6.2, 7.12], [3.17, 0.16, 8.35], [6.06, 3.99, 8.27], [3.78, 2.85, 7.73], [0.12, 2.63, 9.84], [-1.96, 6.93, 9.68], [2.58, 3.6, 9.94], [2.8, 6.22, 10.04], [3.82, 2.63, 12.07], [-1.09, 3.59, 12.15], [3.75, 0.0, 12.15], [-0.93, 6.35, 12.23], [2.82, 6.35, 14.3], [2.66, 3.59, 14.38], [7.51, 0.0, 14.38], [0.07, 2.63, 14.46], [-1.02, 6.22, 16.54], [3.75, 0.0, 16.61], [-1.09, 3.59, 16.61], [3.92, 2.76, 16.69], [0.16, 2.76, 18.77], [0.0, 0.0, 18.85], [2.66, 3.59, 18.85], [2.73, 6.22, 18.93], [3.82, 2.63, 21.0], [-1.09, 3.59, 21.08], [3.75, 0.0, 21.08], [-0.93, 6.35, 21.16], [2.85, 6.28, 23.17], [2.7, 3.48, 23.4], [7.49, 0.01, 23.3], [0.05, 2.64, 23.41], [-0.99, 6.22, 25.43], [3.69, 0.14, 25.27], [6.33, 3.63, 25.51], [3.9, 2.81, 25.79], [0.3, 2.61, 27.45], [-1.98, 6.71, 27.92], [2.56, 3.85, 27.85], [2.81, 6.42, 27.56], [-0.4, 4.7, 46.41], [0.3, 3.12, 46.65], [-0.38, 2.19, 45.21], [0.41, 5.8, 45.17], [-0.27, 4.88, 43.6], [0.28, 3.08, 43.63], [-0.38, 2.19, 42.1], [0.4, 5.78, 42.1], [-0.26, 4.88, 40.57], [0.28, 3.08, 40.57], [-0.38, 2.19, 39.04], [0.4, 5.78, 39.04], [-0.26, 4.88, 37.51], [0.28, 3.08, 37.51], [-0.38, 2.19, 35.98], [0.4, 5.78, 35.98], [-0.26, 4.88, 34.45], [0.28, 3.08, 34.45], [-0.38, 2.19, 32.92], [0.39, 5.77, 32.94], [-0.25, 4.88, 31.37], [0.29, 3.09, 31.36], [-0.46, 2.12, 29.93], [0.4, 5.77, 29.92], [2.02, 2.91, 46.41], [2.73, 1.32, 46.65], [2.04, 0.39, 45.21], [2.84, 4.0, 45.17], [2.16, 3.09, 43.6], [2.7, 1.28, 43.63], [2.05, 0.4, 42.1], [2.82, 3.98, 42.1], [2.16, 3.09, 40.57], [2.71, 1.29, 40.57], [2.04, 0.39, 39.04], [2.82, 3.98, 39.04], [2.16, 3.09, 37.51], [2.71, 1.29, 37.51], [2.04, 0.39, 35.98], [2.82, 3.98, 35.98], [2.16, 3.09, 34.44], [2.71, 1.29, 34.45], [2.04, 0.38, 32.94], [2.82, 3.98, 32.9], [2.15, 3.08, 31.35], [2.73, 1.31, 31.38], [1.93, 0.2, 30.14], [2.86, 4.02, 29.85], [4.68, 6.5, 46.41], [5.39, 4.91, 46.65], [4.7, 3.99, 45.21], [0.18, 0.41, 45.17], [4.82, 6.68, 43.6], [5.36, 4.88, 43.63], [4.71, 3.99, 42.1], [0.17, 0.39, 42.1], [4.82, 6.68, 40.57], [5.36, 4.88, 40.57], [4.7, 3.98, 39.04], [0.16, 0.39, 39.04], [4.82, 6.68, 37.51], [5.36, 4.88, 37.51], [4.7, 3.98, 35.98], [0.16, 0.39, 35.98], [4.82, 6.68, 34.45], [5.37, 4.88, 34.46], [4.7, 3.97, 32.95], [0.16, 0.39, 32.93], [4.81, 6.68, 31.38], [5.38, 4.9, 31.41], [4.63, 3.82, 30.13], [0.19, 0.42, 29.95], [4.45, 1.11, 46.41], [2.96, 6.71, 46.65], [2.28, 5.78, 45.21], [5.26, 2.21, 45.17], [4.58, 1.29, 43.6], [2.94, 6.67, 43.63], [2.28, 5.78, 42.1], [5.25, 2.19, 42.1], [4.59, 1.29, 40.57], [2.94, 6.67, 40.57], [2.28, 5.78, 39.04], [5.25, 2.18, 39.04], [4.59, 1.29, 37.51], [2.94, 6.67, 37.51], [2.28, 5.78, 35.98], [5.25, 2.18, 35.98], [4.59, 1.29, 34.45], [2.94, 6.67, 34.45], [2.27, 5.79, 32.92], [5.25, 2.18, 32.92], [4.6, 1.3, 31.34], [2.95, 6.69, 31.38], [2.2, 5.77, 29.94], [5.26, 2.21, 29.88]], "largest_force_eV_per_A": 0.027}, "notes_on_the_results": {"warnings": ["Alone, the slab of SiC has states deep in its gap, as a face that isn't fully reconstructed does. Its bare levels, the dipole and the work may therefore be far from a real surface's, and so may the line-up where the crystals hardly bond."]}, "run_times": ["structure search with the learned potential PET-MAD and D3 (136 atoms): 366 s on 16 vCPUs (AMD EPYC).", "r²SCAN+rVV10 potentials and edges of a bulk crystal in our DFT code, 2 runs (2 to 8 atoms): 6 to 8 s each on 16 vCPUs (AMD EPYC, Intel Xeon).", "HSE06 band edges of a bulk crystal in our DFT code, 2 runs (2 to 8 atoms): 8 to 13 s each on 16 vCPUs (AMD EPYC, Intel Xeon).", "r²SCAN+rVV10 relaxation of a slab in our DFT code, 3 runs (40 to 136 atoms): 50 to 481 s each on 16 vCPUs (Intel Xeon).", "r²SCAN+rVV10 single point of a slab in our DFT code, 3 runs (40 to 136 atoms): 42 to 280 s each on 16 vCPUs (Intel Xeon)."]}